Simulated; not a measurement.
{"series": "Selective deposition: Zr(NMe₂)₄ [tetrakis(dimethylamido)zirconium] on a layer of SiMe₃(NMe₂) [(dimethylamino)trimethylsilane] on each surface", "what_changes": "the surface", "about": "These values are gathered from the members' own records, and the series may have further members that aren't given here. A pair of members is compared in the methods that have both. The methods disagree on it if two put it in opposite orders, each by more than any stated margin, and it's otherwise too close to tell if one is within that margin. Signs are counted likewise. A percentage is null where the mean size is within the margin. Agreement between methods doesn't show that they're right.", "quantities": [{"quantity": "the whole precursor's adsorption energy on the full layer, in eV", "methods_and_checks": ["Plane-wave PAW DFT on slabs in the DFT code. Learned potentials proposed the structures, r²SCAN+rVV10 converged them, and any other method is a single point on those. Energies have no zero-point terms. Each member has the fastest of its searched reactions, by transition-state theory at 250 °C and 10 Pa, so the sort can change along the series. A product can fall back until its by-product leaves, or until a further step uses it up, which is assumed to take a second. An H atom that splits off an arriving molecule on a metal is assumed not to return. The layer is one packing in a small periodic cell, on an ideal slab, and a missing molecule repeats in every cell. A real layer has a range of gaps, and boundaries and dirt, and can spread aside to make room. A co-reactant can also change it, as by hydrolysing a silane's remaining ligands. So these numbers don't say whether a real film grows. No barrier in a layer has been checked against a measurement. Forty cases on layers were searched again, from another seed and with twice the effort. In r²SCAN+rVV10, 76 bound states moved by 0.06 eV on average (5% of the binding), and three were lower by 0.2 to 0.9 eV. 126 reactions' tops moved by 0.15 eV (13% of their mean distance from the gas's level): 12 were lower by 0.2 to 1.3 eV, and 14 higher by 0.2 to 1.0. So the fastest rate at 250 °C moved over a hundredfold on 17 of 75 faces. Both searches share their potentials and their rules for sites, and can miss the same path. These are calculated steps on ideal slabs, and no forecast of whether or where a film grows, even where the methods agree. A rule that we built on such steps called 22 of 50 published cases of selective deposition rightly (44%), where always saying “no selectivity” gets 25."], "members": [{"member": "amorphous SiO₂ with 4.1 OH per nm²", "rev-vdW-DF2": -0.61, "optB88-vdW": -1.01, "HSE06-D3(BJ)": -0.77, "ωB97M-V": -0.88}, {"member": "bare W(110)", "r²SCAN+rVV10": -0.7, "rev-vdW-DF2": -0.58, "optB88-vdW": -0.9}, {"member": "hydroxylated monoclinic ZrO₂(-111), with 4.5 bridging OH per nm²", "r²SCAN+rVV10": -0.71, "rev-vdW-DF2": -0.63, "optB88-vdW": -0.93, "HSE06-D3(BJ)": -0.8, "ωB97M-V": -0.8}]}, {"quantity": "the energy of the fastest reaction's top on the full layer, from the reactants, in eV", "methods_and_checks": ["Plane-wave PAW DFT on slabs in the DFT code. Learned potentials proposed the structures, r²SCAN+rVV10 converged them, and any other method is a single point on those. Energies have no zero-point terms. Each member has the fastest of its searched reactions, by transition-state theory at 250 °C and 10 Pa, so the sort can change along the series. A product can fall back until its by-product leaves, or until a further step uses it up, which is assumed to take a second. An H atom that splits off an arriving molecule on a metal is assumed not to return. The layer is one packing in a small periodic cell, on an ideal slab, and a missing molecule repeats in every cell. A real layer has a range of gaps, and boundaries and dirt, and can spread aside to make room. A co-reactant can also change it, as by hydrolysing a silane's remaining ligands. So these numbers don't say whether a real film grows. No barrier in a layer has been checked against a measurement. Forty cases on layers were searched again, from another seed and with twice the effort. In r²SCAN+rVV10, 76 bound states moved by 0.06 eV on average (5% of the binding), and three were lower by 0.2 to 0.9 eV. 126 reactions' tops moved by 0.15 eV (13% of their mean distance from the gas's level): 12 were lower by 0.2 to 1.3 eV, and 14 higher by 0.2 to 1.0. So the fastest rate at 250 °C moved over a hundredfold on 17 of 75 faces. Both searches share their potentials and their rules for sites, and can miss the same path. These are calculated steps on ideal slabs, and no forecast of whether or where a film grows, even where the methods agree. A rule that we built on such steps called 22 of 50 published cases of selective deposition rightly (44%), where always saying “no selectivity” gets 25."], "members": [{"member": "amorphous SiO₂ with 4.1 OH per nm²", "note": "O–H* + Zr(NMe₂)₄ → O–Zr(NMe₂)₃* + HNMe₂. ", "rev-vdW-DF2": 0.99, "optB88-vdW": 0.54, "HSE06-D3(BJ)": 0.91, "ωB97M-V": 0.63}, {"member": "bare W(110)", "note": "Zr(NMe₂)₄ → C₈H₂₃N₄Zr* + H*, by C–H scission. Its product has a ZrC₈H₂₃N₄ with no bond to the face or the layer. Whether that would stay wasn't calculated. Somewhere on its path inhibitors have moved across the face, with no barrier calculated for that.", "r²SCAN+rVV10": 0.13, "rev-vdW-DF2": 0.38, "optB88-vdW": 0.08}, {"member": "hydroxylated monoclinic ZrO₂(-111), with 4.5 bridging OH per nm²", "note": "Zr(NMe₂)₄ → Zr(NMe₂)₃* + NMe₂*. Its top is a constrained structure, and no saddle. Somewhere on its path other bonds changed too, or an inhibitor was pushed up.", "r²SCAN+rVV10": 2.67, "rev-vdW-DF2": 3.11, "optB88-vdW": 2.71, "HSE06-D3(BJ)": 2.64, "ωB97M-V": 2.44}]}, {"quantity": "the whole precursor's adsorption energy on the layer with one molecule missing, in eV", "methods_and_checks": ["Plane-wave PAW DFT on slabs in the DFT code. Learned potentials proposed the structures, r²SCAN+rVV10 converged them, and any other method is a single point on those. Energies have no zero-point terms. Each member has the fastest of its searched reactions, by transition-state theory at 250 °C and 10 Pa, so the sort can change along the series. A product can fall back until its by-product leaves, or until a further step uses it up, which is assumed to take a second. An H atom that splits off an arriving molecule on a metal is assumed not to return. The layer is one packing in a small periodic cell, on an ideal slab, and a missing molecule repeats in every cell. A real layer has a range of gaps, and boundaries and dirt, and can spread aside to make room. A co-reactant can also change it, as by hydrolysing a silane's remaining ligands. So these numbers don't say whether a real film grows. No barrier in a layer has been checked against a measurement. Forty cases on layers were searched again, from another seed and with twice the effort. In r²SCAN+rVV10, 76 bound states moved by 0.06 eV on average (5% of the binding), and three were lower by 0.2 to 0.9 eV. 126 reactions' tops moved by 0.15 eV (13% of their mean distance from the gas's level): 12 were lower by 0.2 to 1.3 eV, and 14 higher by 0.2 to 1.0. So the fastest rate at 250 °C moved over a hundredfold on 17 of 75 faces. Both searches share their potentials and their rules for sites, and can miss the same path. These are calculated steps on ideal slabs, and no forecast of whether or where a film grows, even where the methods agree. A rule that we built on such steps called 22 of 50 published cases of selective deposition rightly (44%), where always saying “no selectivity” gets 25."], "members": [{"member": "amorphous SiO₂ with 4.1 OH per nm²", "r²SCAN+rVV10": -0.77, "rev-vdW-DF2": -0.69, "optB88-vdW": -1.04, "HSE06-D3(BJ)": -0.84, "ωB97M-V": -0.85}, {"member": "bare W(110)", "r²SCAN+rVV10": -2.33, "rev-vdW-DF2": -1.8, "optB88-vdW": -1.88}, {"member": "hydroxylated monoclinic ZrO₂(-111), with 4.5 bridging OH per nm²", "r²SCAN+rVV10": -1.22, "rev-vdW-DF2": -0.73, "optB88-vdW": -1.23, "HSE06-D3(BJ)": -1.34, "ωB97M-V": -1.48}], "agreement": {"margin": 0.1, "all methods": {"on_each_member's_sign": {"agree": 3, "disagree": 0}, "on_each_pair's_order": {"agree": 2, "disagree": 0, "too_close_to_tell": 1}}, "rev-vdW-DF2 against r²SCAN+rVV10": {"on_each_member's_sign": {"agree": 3, "disagree": 0}, "on_each_pair's_order": {"agree": 2, "disagree": 0, "too_close_to_tell": 1}, "mean_difference": 0.367, "mean_absolute_difference_as_percent_of_the_mean_size": 25.5, "mean_absolute_difference_in_changes_between_members_as_percent_of_their_mean_size": 28.8}, "optB88-vdW against r²SCAN+rVV10": {"on_each_member's_sign": {"agree": 3, "disagree": 0}, "on_each_pair's_order": {"agree": 3, "disagree": 0}, "mean_difference": 0.0567, "mean_absolute_difference_as_percent_of_the_mean_size": 16.9, "mean_absolute_difference_in_changes_between_members_as_percent_of_their_mean_size": 46.2}, "HSE06-D3(BJ) against r²SCAN+rVV10": {"on_each_member's_sign": {"agree": 2, "disagree": 0}, "on_each_pair's_order": {"agree": 1, "disagree": 0}, "mean_difference": -0.095, "mean_absolute_difference_as_percent_of_the_mean_size": 9.5, "mean_absolute_difference_in_changes_between_members_as_percent_of_their_mean_size": 11.1}, "ωB97M-V against r²SCAN+rVV10": {"on_each_member's_sign": {"agree": 2, "disagree": 0}, "on_each_pair's_order": {"agree": 1, "disagree": 0}, "mean_difference": -0.17, "mean_absolute_difference_as_percent_of_the_mean_size": 17.1, "mean_absolute_difference_in_changes_between_members_as_percent_of_their_mean_size": 40.0}}}, {"quantity": "the energy of the fastest reaction's top on the layer with one molecule missing, from the reactants, in eV", "methods_and_checks": ["Plane-wave PAW DFT on slabs in the DFT code. Learned potentials proposed the structures, r²SCAN+rVV10 converged them, and any other method is a single point on those. Energies have no zero-point terms. Each member has the fastest of its searched reactions, by transition-state theory at 250 °C and 10 Pa, so the sort can change along the series. A product can fall back until its by-product leaves, or until a further step uses it up, which is assumed to take a second. An H atom that splits off an arriving molecule on a metal is assumed not to return. The layer is one packing in a small periodic cell, on an ideal slab, and a missing molecule repeats in every cell. A real layer has a range of gaps, and boundaries and dirt, and can spread aside to make room. A co-reactant can also change it, as by hydrolysing a silane's remaining ligands. So these numbers don't say whether a real film grows. No barrier in a layer has been checked against a measurement. Forty cases on layers were searched again, from another seed and with twice the effort. In r²SCAN+rVV10, 76 bound states moved by 0.06 eV on average (5% of the binding), and three were lower by 0.2 to 0.9 eV. 126 reactions' tops moved by 0.15 eV (13% of their mean distance from the gas's level): 12 were lower by 0.2 to 1.3 eV, and 14 higher by 0.2 to 1.0. So the fastest rate at 250 °C moved over a hundredfold on 17 of 75 faces. Both searches share their potentials and their rules for sites, and can miss the same path. These are calculated steps on ideal slabs, and no forecast of whether or where a film grows, even where the methods agree. A rule that we built on such steps called 22 of 50 published cases of selective deposition rightly (44%), where always saying “no selectivity” gets 25."], "members": [{"member": "amorphous SiO₂ with 4.1 OH per nm²", "note": "O–H* + Zr(NMe₂)₄ → O–Zr(NMe₂)₃* + HNMe₂. Its top is a constrained structure, and no saddle.", "r²SCAN+rVV10": -0.61, "rev-vdW-DF2": -0.36, "optB88-vdW": -0.81, "HSE06-D3(BJ)": -0.55, "ωB97M-V": -0.71}, {"member": "bare W(110)", "note": "Zr(NMe₂)₄ → C₈H₂₃N₄Zr* + H*, by C–H scission. Somewhere on its path other bonds changed too, or an inhibitor was pushed up.", "r²SCAN+rVV10": -1.83, "rev-vdW-DF2": -1.31, "optB88-vdW": -1.29}, {"member": "hydroxylated monoclinic ZrO₂(-111), with 4.5 bridging OH per nm²", "note": "O–H* + Zr(NMe₂)₄ → O–Zr(NMe₂)₃* + HNMe₂. Somewhere on its path other bonds changed too, or an inhibitor was pushed up.", "r²SCAN+rVV10": -0.72, "rev-vdW-DF2": -0.26, "HSE06-D3(BJ)": -0.9, "ωB97M-V": -0.95}]}]}